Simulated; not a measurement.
{"title": "Sc dissolved in V₂AlC", "series": ["Guests in V₂AlC, on the Al site", "Guests in V₂AlC, on the V site", "Sc in conducting carbides, on a metal's site"], "method": "Plane-wave PAW DFT in our DFT code, in a neutral periodic cell of the ideal crystal, of fixed size, at 0 K, with no zero-point energy or spin–orbit coupling. The learned potential PET-OMat-S 1.0 proposed starting structures, and gives none of the values. r²SCAN relaxed them with quicker settings: a 2×2×2 k-mesh, a smearing of 0.2 eV, coarser grids, larger cores for a host's late metals, and plane waves that fade out around 390 eV. r²SCAN's energies are single points at those structures, on a 6×6×5 mesh (interpolated from a coarser one) with that cutoff at 390 eV and a search for lower electronic and magnetic states, and are extrapolated from a smearing of 0.1 eV to none. PBEsol, RPBE and optB86b-vdW gave single points on the coarse mesh, with spin only where r²SCAN has moments and with those structures stretched to each one's own lattice, and take r²SCAN's correction for the mesh.", "definitions": "A solution energy is that of putting one guest atom in the crystal, and is positive where that costs energy. The guest comes from hexagonal close-packed Sc. A removed host atom joins its own pure element (body-centred cubic V; face-centred cubic Al; diamond), so energies for different sites aren't for one equilibrium. A relaxation volume is by how much the defect would swell the crystal at a fixed shape (which the bulk modulus also assumes), from the cell's pressure. The strain energy is roughly what that swelling would take off the solution energy, and hasn't been taken off.", "known_errors": "These solution energies haven't been checked against measurements. In tests, a final mesh 1.6 times as dense moved 9 solution energies by 0.03 eV on average (0.9% of their size, and 0.06 eV at most). Cells of twice the size moved 15 solution energies by 0.05 eV on average (1.4% of their size, and 0.19 eV at most). VASP in our DFT code's place moved 9 solution energies by 0.01 eV on average (0.3% of their size, and 0.03 eV at most).", "host": {"name": "V₂AlC", "structure": "layered MAX phase", "space_group": "P6_3/mmc (194)", "r²SCAN lattice constants, Å": [2.886, 2.886, 13.119], "r²SCAN bulk modulus, GPa": 185, "supercell": "128 sites, at least 11.54 Å from their images", "formation energy, eV per atom": {"r²SCAN": -0.62, "PBEsol": -0.58, "RPBE": -0.56, "optB86b-vdW": -0.57}}, "sites": {"on the V site": {"solution energy, eV": {"against pure V": {"r²SCAN": 0.49, "PBEsol": 0.53, "RPBE": 0.52, "optB86b-vdW": 0.41}}, "agreement": "r²SCAN, PBEsol, RPBE and optB86b-vdW put it from 0.41 to 0.53 eV, a spread of 24% of r²SCAN's value.", "in r²SCAN": {"guest's nearest atoms' distances, Å": {"C": [2.17, 2.17, 2.17], "Al": [2.73, 2.73, 2.73]}, "guest's moment, μB": 0.0, "relaxation volume, Å³": 8.2, "those distances in the perfect crystal, Å": {"C": [2.01, 2.01, 2.01]}, "guest's distance from the site, Å": 0.15, "largest move of a host atom, Å": 0.13, "strain energy of the fixed cell, eV": 0.03, "atoms around the guest (x y z from it, Å)": "C 0.00 -1.73 -1.31; C -1.50 0.86 -1.31; C 1.50 0.86 -1.31; Al -1.54 -0.89 2.08; Al 0.00 1.78 2.08; Al 1.54 -0.89 2.08; V -2.91 0.01 -0.16; V -1.45 -2.52 -0.16; V -1.46 2.52 -0.16; V 1.46 2.52 -0.17; V 1.45 -2.52 -0.16; V 2.91 0.01 -0.17; V -1.44 -0.83 -2.40; V 1.44 -0.83 -2.40; V 0.00 1.66 -2.40"}}, "on the Al site": {"solution energy, eV": {"against pure Al": {"r²SCAN": 0.96, "PBEsol": 0.95, "RPBE": 0.94, "optB86b-vdW": 0.9}}, "agreement": "r²SCAN, PBEsol, RPBE and optB86b-vdW put it from 0.90 to 0.96 eV, a spread of 6% of r²SCAN's value.", "in r²SCAN": {"guest's nearest atoms' distances, Å": {"V": [2.78, 2.78, 2.78, 2.78, 2.78, 2.78], "Al": [2.9, 2.9, 2.91, 2.91, 2.91, 2.91]}, "guest's moment, μB": 0.0, "relaxation volume, Å³": 6.8, "those distances in the perfect crystal, Å": {"V": [2.72, 2.72, 2.72, 2.72, 2.72, 2.72], "Al": [2.89, 2.89, 2.89, 2.89, 2.89, 2.89]}, "guest's distance from the site, Å": 0.01, "largest move of a host atom, Å": 0.06, "strain energy of the fixed cell, eV": 0.02, "atoms around the guest (x y z from it, Å)": "V 1.47 0.85 -2.20; V 1.47 0.85 2.20; V -1.47 0.85 2.20; V -1.47 0.85 -2.20; V 0.00 -1.70 -2.20; V 0.00 -1.70 2.20; Al 2.90 0.03 0.00; Al 1.47 2.50 0.00; Al -1.48 2.50 0.00; Al 1.43 -2.53 0.00; Al -2.91 0.02 0.00; Al -1.43 -2.53 0.00"}}}, "run_times": ["r²SCAN relaxation of the perfect supercell, in our DFT code (128 atoms): 65 s on 16 vCPUs (AMD EPYC).", "r²SCAN single points at the full cutoff, on the fine mesh with a search for lower electronic states, and on the coarse mesh, in our DFT code (128 atoms): 1,558 s on 16 vCPUs (AMD EPYC).", "single points in PBEsol, RPBE, optB86b-vdW, in our DFT code (128 atoms): 207 s on 8 vCPUs (AMD EPYC).", "relaxations of a reference crystal or molecule in each functional, in our DFT code, 10 runs (1 to 8 atoms): 4 to 51 s each on 8 vCPUs (AMD EPYC, Intel Xeon).", "a search for single sites' forms with the learned potential PET-OMat-S 1.0, which only proposes structures, 2 runs (128 atoms): 57 to 68 s each on 4 vCPUs (AMD EPYC).", "r²SCAN relaxations of one site, in our DFT code, 2 runs (128 atoms): 96 to 125 s each on 8 vCPUs (AMD EPYC 9755).", "r²SCAN single points at the full cutoff, on the fine mesh with a search for lower electronic states, and on the coarse mesh, in our DFT code, 2 runs (128 atoms): 35 to 53 s each on one H100.", "single points in PBEsol, RPBE, optB86b-vdW, in our DFT code, 2 runs (128 atoms): 12 to 17 s each on one H100."]}